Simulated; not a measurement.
{"material": "Fm-3m SrF₂(111) on P-3m1 Ge₂As₂Te₅(0001)", "family": "junctions of semiconductors and insulators", "design": {"substrate": "Ge2As2Te5", "film": "SrF2", "fit": 1}, "method": "One abrupt interface between two stoichiometric slabs in vacuum, at 0 K, with the film strained to the substrate. Indices are on the axes of each space group's standard setting. Each crystal was relaxed beforehand in r²SCAN+rVV10 in VASP. The learned potential PET-MAD ranked its faces and endings, and with D3 chose the arrangement, and but for magnetic metals and some other magnets set the film's thinning and inner displacements and each slab's far face, which DFT holds as they are. r²SCAN+rVV10 in our DFT code (PAW, 480 eV, dipole correction) relaxed up to 6 Å on each side of the interface, and the same atoms of each slab alone, for up to three pairs of endings. The values are those of the pair with the highest work of separation less the cost of its two cuts, which is the potential's less what the bare slabs gain in DFT. Band edges are those of the unstrained bulk crystals in HSE06, plus any spin–orbit shift from r²SCAN in VASP, lined up by the atoms' potentials in each slab's middle, and followed to the interface along any field there.", "check_against_measurements": {"summary": "The valence offsets were compared with published measurements on 103 pairs, whatever face was measured, and the conduction offsets on 40, many of them derived from measured gaps. They were 0.91 and 0.93 eV off (root mean square). Half of the valence offsets were within 0.38 eV, but 19 missed by over 1 eV, and the worst by 3.9 eV. Sorted afterwards, those with a face that is said to be made neutral by a partly filled plane, or with a warning of a field, did no better than predicting no change, and those with a gap of over 6 eV were about 1.2 eV off. The work and the dipole are unchecked. About a fifth of the library was added after this comparison: most of its magnets, ordered alloys and semimetals, every crystal of over 24 atoms, and those with Pr, Nd or a noble gas.", "properties": {"valence offset": {"bar": "missed, with a mean error in a change of 0.92 eV, against a bar of 0.35 and 1.76 for predicting no change", "least_change_taken_as_resolved": "0.95 eV"}, "conduction offset": {"bar": "missed, with a mean error in a change of 0.70 eV, against a bar of 0.35 and 1.42 for predicting no change", "least_change_taken_as_resolved": "0.95 eV"}}}, "known_limit": "Our DFT code often warns that a k-mesh, which is shifted off Γ, lacks the crystal's symmetry. For 107 bulk crystals with that warning, the HSE06 gaps were within 0.1 eV of VASP's. Its effect on the slabs is untested.", "warnings": ["Spin–orbit coupling may close or invert Ge₂As₂Te₅'s gap, which these edges don't allow for, so they may be out by a few tenths of an eV.", "Nothing tests how far the two crystals would react in time, or whether this interface could be grown. Other faces, endings or oxygen contents can give very different values."], "substrate": {"formula": "Ge2As2Te5", "space_group": "P-3m1", "lattice_lengths_A": [4.111, 4.111, 16.885], "face": "(0001)", "cells_in_the_ending": 1, "outer_planes_before_relaxing": "Te, As at 1.5 Å", "on_the_relaxed_bare_face": "each element's outermost atom lies at a depth of 0.0 Å for Te, 1.5 Å for As and 5.1 Å for Ge", "hse06_gap_eV": 0.45, "r2scan_rvv10_gap_without_spin_orbit_coupling_eV": 0.33, "spin_orbit_coupling_included": true, "bare_ionisation_energy_eV": 4.75, "bare_electron_affinity_eV": 4.3}, "film": {"formula": "SrF2", "space_group": "Fm-3m", "lattice_lengths_A": [5.774, 5.774, 5.774], "face": "(111)", "cells_in_the_ending": 1, "outer_planes_before_relaxing": "F, Sr at 0.8 Å, F at 1.7 Å", "on_the_relaxed_bare_face": "each element's outermost atom lies at a depth of 0.0 Å for F and 0.8 Å for Sr", "note": "The lattice lengths are the unstrained crystal's, and the bare levels the strained film's.", "hse06_gap_eV": 9.07, "r2scan_rvv10_gap_without_spin_orbit_coupling_eV": 7.5, "spin_orbit_coupling_included": true, "bare_ionisation_energy_eV": 9.42, "bare_electron_affinity_eV": 0.35}, "fit": "1 cell of SrF₂(111) on 1 of Ge₂As₂Te₅(0001), with [1-10] along [11-20], in 14.6 Å² and 36 atoms; the film is strained by +0.7% and +0.7% in the plane and −0.5% along its normal", "values": {"valence_offset_eV": -4.57, "conduction_offset_eV": 4.05, "work_of_separation_J_per_m2": 0.27, "shortest_distance_across_A": 3.67, "interface_dipole_eV": 0.1, "alignment": "straddling (type I), with the lower conduction edge in Ge₂As₂Te₅ and the higher valence edge in Ge₂As₂Te₅"}, "standard_errors": {}, "definitions": {"valence_offset_eV": "The film's valence edge less the substrate's.", "conduction_offset_eV": "The film's conduction edge less the substrate's.", "work_of_separation_J_per_m2": "The energy to part the interface into two relaxed slabs, with the film still strained.", "shortest_distance_across_A": "The shortest distance between an atom of the substrate and one of the film.", "interface_dipole_eV": "How far joining raises the film's levels against the substrate's, from where a common vacuum level puts them."}, "search": ["the learned potential PET-MAD, with D3's dispersion, relaxed 32 placings, and has a work of separation of 0.32 J/m² for this one", "Ge₂As₂Te₅ ends, before relaxing and in one cell of its face, in Te, As at 1.5 Å", "SrF₂ ends, before relaxing and in one cell of its face, in F, Sr at 0.8 Å, F at 1.7 Å"], "other_endings": [], "bonding": "shortest distance across 3.67 Å (Sr–Te, the film's atom first); contacts within 1.17 times their covalent radii and 0.7 Å of both atoms' shortest: Sr–Te 6.8 per nm² at 3.67 Å", "structure": {"cell_A": [[4.111, 0.0, 0.0], [-2.056, 3.56, 0.0], [0.0, 0.0, 64.8]], "symbols": "Te As Te Ge Te Ge Te As Te Te As Te Ge Te Ge Te As Te F Sr F F Sr F F Sr F F Sr F F Sr F F Sr F", "substrate_atoms": 18, "positions_from_the_learned_potential_A": [[2.06, 1.19, 6.59], [0.0, 0.0, 8.16], [0.0, 2.37, 9.98], [2.06, 1.19, 11.68], [0.0, 0.0, 13.45], [-0.0, 2.37, 15.23], [2.06, 1.19, 16.93], [0.0, 0.0, 18.79], [-0.0, 2.37, 20.33], [2.06, 1.19, 23.46], [0.0, 0.0, 25.0], [-0.0, 2.37, 26.86], [2.06, 1.19, 28.56], [0.0, 0.0, 30.34], [-0.0, 2.37, 32.11], [2.05, 1.19, 33.82], [2.05, 3.56, 35.66], [-0.01, 2.38, 37.19], [-0.02, 2.39, 58.21], [4.09, 0.01, 57.41], [2.04, 1.2, 56.59], [4.09, 0.01, 54.94], [2.03, 1.2, 54.11], [-0.02, 2.38, 53.29], [2.03, 1.2, 51.62], [-0.02, 2.38, 50.8], [4.09, 0.01, 49.98], [-0.02, 2.38, 48.3], [4.09, 0.01, 47.48], [2.03, 1.2, 46.66], [4.09, 0.01, 44.99], [2.03, 1.2, 44.16], [-0.02, 2.38, 43.33], [2.03, 1.2, 41.69], [-0.02, 2.39, 40.86], [4.09, 0.01, 40.06]], "relaxed_positions_A": [[2.06, 1.19, 6.59], [0.0, 0.0, 8.16], [0.0, 2.37, 9.98], [2.06, 1.19, 11.68], [0.0, 0.0, 13.45], [0.0, 2.37, 15.23], [2.06, 1.19, 16.93], [0.0, 0.0, 18.79], [0.0, 2.37, 20.33], [2.06, 1.19, 23.46], [0.0, 0.0, 25.0], [0.0, 2.37, 26.86], [2.06, 1.19, 28.56], [0.0, 0.0, 30.34], [0.0, 2.37, 32.11], [2.06, 1.18, 33.83], [2.05, 3.56, 35.68], [0.01, 2.37, 37.2], [-0.02, 2.39, 58.2], [4.09, 0.01, 57.4], [2.04, 1.2, 56.58], [4.09, 0.01, 54.93], [2.03, 1.2, 54.11], [-0.02, 2.38, 53.28], [2.03, 1.2, 51.61], [-0.02, 2.38, 50.79], [4.09, 0.01, 49.97], [-0.02, 2.38, 48.29], [4.09, 0.01, 47.47], [2.03, 1.2, 46.65], [4.09, 0.01, 44.98], [2.03, 1.2, 44.16], [-0.02, 2.38, 43.34], [2.03, 1.2, 41.69], [-0.02, 2.38, 40.87], [4.09, 0.01, 40.07]], "largest_force_eV_per_A": 0.029}, "run_times": ["structure search with the learned potential PET-MAD and D3 (36 atoms): 86 s on 16 vCPUs (AMD EPYC).", "r²SCAN+rVV10 potentials and edges of a bulk crystal in our DFT code, 2 runs (3 to 9 atoms): 8 to 10 s each on 16 vCPUs (Intel Xeon).", "HSE06 band edges of a bulk crystal in our DFT code, 2 runs (3 to 9 atoms): 9 to 16 s each on 16 vCPUs (Intel Xeon).", "r²SCAN+rVV10 relaxation of a slab in our DFT code, 3 runs (18 to 36 atoms): 22 to 98 s each on 16 vCPUs (AMD EPYC, Intel Xeon).", "r²SCAN+rVV10 single point of a slab in our DFT code, 3 runs (18 to 36 atoms): 7 to 37 s each on 16 vCPUs (AMD EPYC)."]}